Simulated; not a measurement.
{"formula": "Ba4Cu3Al", "space_group": "Pmm2", "property": "Bader charges", "method": {"name": "r²SCAN, with Bader's analysis of the density", "program": "our DFT code", "known_error": "In our tests on over 100 crystals, our DFT code's and VASP's mean charges of an element differed by 0.01 e in the median, and by about 0.3 e at most, in perchlorates, where our DFT code's match a calculation with all the electrons."}, "notes": ["Sites are numbered by element in the order of the structure's list, and are given only where an element's atoms differ by 0.05 e or more.", "A Bader charge is not an oxidation state: in a salt it's usually smaller, and in an alloy it also counts how the atoms share the space.", "Our own script averages the atoms' charges, and gives any maximum of the density on a bond between two like atoms of a non-metal or metalloid to those atoms.", "Electrons between the atoms, as in an electride, count as an atom's unless the density has a maximum there."], "values": {"mean_charges_e": {"Ba": 0.99, "Cu": -1.17, "Al": -0.45}, "charges_of_unlike_sites_e": {"Ba1": 1.05, "Ba2": 0.95, "Ba3": 0.96, "Ba4": 1.01, "Cu1": -0.97, "Cu2": -0.96, "Cu3": -1.59}, "mean_basin_volumes_Å3": {"Ba": 34.2, "Cu": 31.6, "Al": 32.8}}, "structure": {"cell": {"a": 5.095, "b": 4.65, "c": 11.153}, "sites": [["Ba", "1a", 0, 0, 0], ["Ba", "1b", 0, 0.5, 0.3028], ["Ba", "1c", 0.5, 0, 0.4855], ["Ba", "1d", 0.5, 0.5, 0.7776], ["Cu", "1a", 0, 0, 0.671], ["Cu", "1b", 0, 0.5, 0.5986], ["Cu", "1c", 0.5, 0, 0.1866], ["Al", "1d", 0.5, 0.5, 0.1071]], "relaxed_in": "r²SCAN", "starting_structure": "a guess, made by putting other elements into a known structure and scaling its cell"}, "ground_state": {"method": "r²SCAN", "program": "our DFT code", "energy_above_hull_meV_per_atom": 101, "magnetic_order": "none"}, "run_times": {"this_property": ["Our DFT code, r²SCAN single point with Bader charges (8 atoms, 336 k-points): 70 s on 4 vCPUs (AMD EPYC)."]}}